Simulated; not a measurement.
{"formula": "P2TeSe6", "space_group": "R3", "property": "lattice thermal conductivity", "of": {"temperature_K": 600}, "method": {"name": "the phonons' Boltzmann equation with three-phonon, four-phonon and isotope scattering, and wave-like tunnelling between branches, on forces from r²SCAN+rVV10", "program": "The DFT code, phono3py 4.13 and FourPhonon 1.3, with our own scripts for the force constants", "known_error": "Our test against measurement left out runs that failed such a check."}, "notes": ["The crystal is taken as perfectly ordered, and any mixing of its elements on one kind of site, as in a solid solution, would usually lower the conductivity, and greatly if their masses differ widely.", "An element's sites are numbered in the order in which the structure lists them.", "Wavevectors q are in the reciprocal axes of the conventional cell.", "The values leave out spin–orbit coupling.", "The remaining notes are on the crystal's structure and ground state.", "The gap in r²SCAN+rVV10 is typically 20 to 30% too narrow, by our tests.", "With spin–orbit coupling a gap in r²SCAN+rVV10 is usually too narrow, so it needn't be nearer the real one than the gap without."], "caution": "Some of these results are doubtful; see the notes after them.", "structure": {"cell": {"a": 6.466, "c": 20.009}, "sites": [["P", "3a", 0, 0, 0], ["P", "3a", 0, 0, 0.112], ["Te", "3a", 0, 0, 0.3881], ["Se", "9b", 0.0106, 0.6709, 0.8098], ["Se", "9b", 0.0183, 0.3342, 0.6357]], "relaxed_in": "r²SCAN+rVV10", "starting_structure": "a guess, made by putting other elements into another crystal's structure, and relaxing or resizing it with learned potentials"}, "values": {"conductivity_W_per_m_K": null}, "ground_state": {"method": "r²SCAN+rVV10", "program": "dft", "energy_above_hull_meV_per_atom": 0, "magnetic_order": "none"}, "notes_on_the_results": {"notes": ["The conductivity isn't settled, since much of the heat would pass by tunnelling between modes, which this method overestimates in a crystal of weakly bound layers, chains or molecules.", "The solution itself came to 0.58 W/(m K), as a mean over directions. That and the figures below may be far off, and count as no values. The force constants were fitted to the forces in 158 randomly displaced supercells, with Born charges found by perturbation theory with r²SCAN.", "By direction, the solution came to 0.71 W/(m K) in the plane of a and b, and 0.32 along c. The lowest isn't settled, since much of it is tunnelling between modes, which this method overestimates across weakly bound layers or chains.", "The heat capacity is 1.51 MJ/(m³ K). In displacements as large as classical thermal motion's, the cubic forces are 24% of the harmonic ones. The strongest bonds set that figure, which says little of a loosely held atom. Over all the modes, most of which carry little heat, the phonons' widths are on average 5.6% of their frequencies, and would be 3.4% without four-phonon scattering. Four-phonon collisions make 15% of the scattering of those that carry the heat.", "Half of the heat is carried by phonons below 27 cm⁻¹, and nine tenths below 99, in a spectrum that reaches 464 and whose widest gap runs from 302 to 425. Half is carried by free paths of over 9.1 nm, in modes that hold 0.81% of the heat capacity. Half is carried by phonons that are faster than 1.5 km/s, and half by those that live longer than 5.1 ps. These medians follow whichever modes still carry the heat, so more scattering can raise them.", "By frequency, in steps of 20 cm⁻¹ from zero, the shares of the heat are 31, 41, 10, 3, 5, 3 and 1%, with 5% above 140. By branch, counted from the lowest at each wavevector, the first 6 carry 22, 24, 31, 4, 3 and 2%, and the other 21 together 15%.", "These are the 8 modes with the largest shares of the heat on this mesh of 1,089 wavevectors, each with its number of equivalent wavevectors, its frequency, speed and lifetime, and their joint share: branch 3 at q = (1/11, 0, 0), ×6, 19 cm⁻¹, 3.4 km/s, 15 ps, 6.5%; branch 3 at q = (0, 1/11, 1/3), ×6, 21 cm⁻¹, 3.1 km/s, 11 ps, 3.6%; branch 2 at q = (1/11, 0, 0), ×6, 11 cm⁻¹, 1.9 km/s, 25 ps, 3.6%; branch 3 at q = (1/11, 0, 1/3), ×6, 21 cm⁻¹, 3.0 km/s, 11 ps, 3.5%; branch 3 at q = (0, 0, 1/3), ×2, 13 cm⁻¹, 2.3 km/s, 24 ps, 1.9%; branch 1 at q = (1/11, 0, 0), ×6, 6 cm⁻¹, 1.3 km/s, 28 ps, 1.9%; branch 1 at q = (0, 1/11, 1/3), ×6, 12 cm⁻¹, 1.9 km/s, 16 ps, 1.9%; branch 2 at q = (0, 1/11, 1/3), ×6, 14 cm⁻¹, 1.7 km/s, 18 ps, 1.9%. The modes nearest Γ also stand for the longer waves that the mesh misses, so their shares, and those of the lowest frequencies, depend on the mesh. The four-phonon rates are sampled at random, so the lifetime and share of a mode that is scattered mostly that way can be far off.", "It would be 18% higher without four-phonon scattering, the same with one isotope of each element, and 1% lower by relaxation times, which treat every collision as resisting the flow. Tunnelling between modes gives 25% of it, or 0.14 W/(m K), which is left out of the shares of the heat above. Our own correction for the longest sound waves, which phono3py's mesh samples poorly, gives 10% of the conductivity. In grains of 100 nm, whose walls scatter every phonon, it is 0.52 W/(m K), or 90% as much. That includes 0.14 W/(m K) of tunnelling, which was calculated again with the walls' scattering added to the modes' widths. Of the heat in those grains, tunnelling aside, half is carried below 31 cm⁻¹ and nine tenths below 101, and the lowest three branches carry 72%. Tunnelling isn't calculated again for the mean values without four-phonon scattering and with one isotope of each element, but is held at 0.14 W/(m K).", "By the fitted force constants, the lowest optical mode at Γ is 48 cm⁻¹, moving the atoms mostly perpendicular to c, with 93% of its kinetic energy on Se (55% on Se1 and 38% on Se2); and the lowest mode of the waves that double the cell, at q = (0, 0, 3/2), is 22 cm⁻¹, moving the atoms mostly perpendicular to c, with 67% of its kinetic energy on Se (34% on Se2 and 33% on Se1) and 24% on Te. Under 40 cm⁻¹ the fit can be off by tens of cm⁻¹, and can hide a weak instability. A mode can be low because its atoms are heavy, so these shares needn't show which atom is held most loosely.", "At 600 K its phonons are strongly damped. Heat then also shifts their frequencies, which is left out, and can change the value by a third or more.", "A separate calculation of its harmonic spectrum, by frozen waves, found no imaginary mode at its own wavevectors."]}, "run_times": {"this_property": ["Drawing of randomly displaced supercells: 2 s on 4 vCPUs (AMD EPYC).", "r²SCAN+rVV10 single point, 156 runs: from 7 s (27 atoms, 12 k-points) to 35 s (45 atoms, 9 k-points) on 16 vCPUs, summing to 33 min.", "r²SCAN+rVV10 single point, 6 runs (27 atoms, 9 k-points): 22 to 26 s each on 4 vCPUs (AMD EPYC), summing to 2.3 min.", "r²SCAN DFPT permittivity and Born charges with their ground state (9 atoms, 81 k-points, further k-points of its own for the field's response): 45 s on 16 vCPUs (AMD EPYC).", "phono3py and FourPhonon, phonon Boltzmann transport with three-phonon scattering and randomly sampled four-phonon processes, after a fit of force constants to given forces (9 atoms, 1,089 three-phonon q-points): 3.7 min on 16 vCPUs (Intel Xeon).", "Together these used 10 vCPU-hours."]}}